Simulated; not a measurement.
{"reaction": "HfCl2F2 + HF → HfClF3 + HCl", "what": "Protolysis in the gas: the F of HF takes the place of Cl on Hf, and that leaves with its H.", "about": "One reaction of two uncharged molecules in the gas. The first is a precursor for atomic layer or chemical vapour deposition, a fragment of one or the product of its earlier exchanges, and the other a co-reactant, etchant, by-product or radical that it may meet. Such reactions run where doses overlap, and are only analogues of those on a surface. The reaction was listed by rule, so the same pair may react faster in another way, and its molecules may never have been made. Each is taken as a monomer, though some, such as BH3 and many of Al's, dimerise. Formulas show which atoms are joined, and no multiple bonds.", "method": {"program": "PySCF 2.15.1, in Gaussian basis sets with density fitting. Elements beyond Kr have scalar-relativistic core potentials, and lighter ones no relativity.", "search": "The learned potential OrbMol-v2 searched each molecule's shapes, conformers and spins. It sought the path from random guesses with the bonds half made, and by drawing the free molecules together, and followed each saddle down on both sides. Isomers of one complex are taken to interconvert freely.", "structures": "The lowest few forms of each molecule and the lowest path's saddles were relaxed in ωB97X-D3(BJ), in def2-TZVP with def2-SVP on C and H. So were that path's intermediates, and the reactants' complex and the deepest one where the potential binds them by over 34 kJ/mol, in one whole spin. That functional also gave the harmonic vibrations (by finite differences), the dipoles, the Mayer bond orders and the Hirshfeld charges, whose free atoms are spherical, spin-restricted Hartree–Fock ones.", "energies": "Single points on those structures in def2-TZVPD, with no counterpoise correction. ωB97M-V is the main method, and each molecule has the spin that is lowest in it. Open shells are unrestricted, and so is a singlet saddle, pair's complex or molecule with a partly filled d shell, where ωB97X-D3(BJ) finds that lower. Those states were tested for stability only in that functional, from which the others start. The d⁰ molecules of Cr, Ru and Os were tested too, unless a doubt says otherwise, but are taken as open shells only where all four functionals prefer that by 8 kJ/mol or more, since exact exchange favours it. Other singlet molecules are restricted and untested. r²SCAN has no exact exchange, and usually puts barriers too low. Spin–orbit coupling is left out, but for the levels of free O, OH and halogen atoms, which are from separate first-order PBE0 runs in our DFT code.", "CCSD(T)": "On restricted Hartree–Fock orbitals with a frozen core, in def2-TZVPP, plus MP2's change on going to def2-QZVPP. It isn't extrapolated to a complete basis. Transition metals' outer s and p shells, and the d shells of Ga to Br and In to I, are correlated in these valence bases with no counterpoise correction, which overbinds their saddles and complexes (by up to 26 kJ/mol, or 39%, in a few tests in MP2).", "thermal_terms": "Ideal gases at 1 bar, of rigid rotors with unscaled harmonic vibrations, each in one conformer. The entropy of modes under about 100 cm⁻¹ is damped by Grimme's formula. All the methods share these terms.", "rates": "Transition-state theory from the free reactants over each saddle, with Eckart's tunnelling. That is in series with their meeting, as hard spheres 5 Å across, and with the products' parting, by detailed balance with such a meeting (or for a single product, with its falling apart at kT/h). They're forward rates, in the limit of high pressure, with any complex in a steady state. An error of 10 kJ/mol changes one eightfold at 300 °C. The shared entropies' error can be tenfold too, and isn't in the spread."}, "known_errors": ["Against measurements on small molecules, ωB97M-V missed three of our five marks. Its reaction enthalpies are off by 7 kJ/mol on average (8%) in 27 cases with no transition metal, which passed, and by 20 (24%) in 14 with one, which missed. Its 16 rates of abstraction are off threefold on average, which passed. Its 12 other rates are off twentyfold, and their changes between like cases by 106%, which missed. The worst are its only two of transition metals: Ti(NMe2)4 with NH3 is ten million times too slow, for no known reason, and Fe(CO)4 with H2, which changes spin, 20,000 times too fast. Its 20 activation energies are off by 7 kJ/mol (42%), which missed. In that order CCSD(T), which lacks that Ti case, is off by 6%, 16%, elevenfold, eightfold and 21%. Four more cases have no calculated rate. Nearly all the rates are of silanes and germanes, and none is of Mo, W, Ru, Rh or Ir, nor of an exchange between centres, a silylation, an addition to an oxo or a transfer of O.", "In 47 random cases with a rate, most of them small, a separate search from other random starts gave one over ten times higher in 1 (2%), by 300,000 times, and over ten times lower in 2.", "DFT refines only the potential's lowest saddle for a stage, unless that fails. "], "molecules": {"HfCl2F2": {"spin": "singlet", "reacting_bonds": ["Hf–Cl 2.33 Å, order 1.11"], "charges_e": ["Hf +0.86"], "dipole_D": 0.01, "symmetry_number": 2}, "HF": {"spin": "singlet", "reacting_bonds": ["H–F 0.93 Å, order 0.97"], "dipole_D": 1.9, "symmetry_number": 1}, "HfClF3": {"spin": "singlet", "reacting_bonds": ["Hf–F 1.90 Å, order 1.00"], "charges_e": ["Hf +0.96"], "dipole_D": 0.05, "symmetry_number": 3}, "HCl": {"spin": "singlet", "reacting_bonds": ["H–Cl 1.28 Å, order 0.99"], "dipole_D": 1.26, "symmetry_number": 1}}, "reaction_enthalpy_at_298_K_kJ_mol": {"ωB97M-V": -24.3, "PW6B95-D3(BJ)": -21.2, "PBE0-D3(BJ)": -18.5, "r²SCAN-D4": -25.1, "CCSD(T)": -21.4, "range": "6.6 kJ/mol, 30% of their mean size", "signs": "agree"}, "of_which_zero_point_kJ_mol": -4.5, "reaction_entropy_at_298_K_J_mol_K": -0.4, "ωB97M-V_reaction_free_energy_at_1_bar_kJ_mol": {"100 °C": -24.3, "200 °C": -24.4, "300 °C": -24.6, "400 °C": -24.7}, "paths": [{"whole_spin": "singlet", "tries": 192, "path": "The lowest found. A lower one may exist.", "stages": [{"saddle_between": "the reactants' complex and the products' complex, by descents in DFT", "imaginary_mode_cm-1": "456i", "enthalpy_over_the_free_reactants_at_298_K_kJ_mol": {"ωB97M-V": -11.9, "PW6B95-D3(BJ)": -6.8, "PBE0-D3(BJ)": -12.2, "r²SCAN-D4": -25.8, "CCSD(T)": -7.5, "range": "19.0 kJ/mol, 148% of their mean size", "signs": "agree"}, "of_which_zero_point_kJ_mol": -3.4, "entropy_at_298_K_J_mol_K": -137.3, "parting": ["Hf–Cl 2.63 Å, order 0.53", "H–F 1.22 Å, order 0.36"], "forming": ["Hf–F 2.10 Å, order 0.56", "H–Cl 1.50 Å, order 0.56"], "charge_on_the_first_reactants_atoms_e": 0.04, "structure_Å": "Hf 0.00 0.00 0.00; Cl -2.33 0.57 1.07; Cl 0.01 -2.29 0.41; F 0.84 0.93 1.41; F 1.30 0.25 -1.35; F -1.46 0.64 -1.37; H -2.21 0.72 -0.42"}], "lowest_complexes_found": [{"what": "the reactants' complex", "enthalpy_over_the_free_reactants_at_298_K_kJ_mol": {"ωB97M-V": -36.2, "PW6B95-D3(BJ)": -32.0, "PBE0-D3(BJ)": -31.1, "r²SCAN-D4": -38.4, "range": "7.3 kJ/mol, 21% of their mean size", "signs": "agree"}, "entropy_at_298_K_J_mol_K": -119.2, "parting": ["Hf–Cl 2.39 Å, order 0.93", "H–F 0.95 Å, order 0.89"], "forming": ["Hf–F 2.44 Å, order 0.21", "H–Cl 2.31 Å, order 0.07"], "charge_on_the_first_reactants_atoms_e": -0.14}]}], "rates": {"°C": [100, 200, 300, 400], "log10_rate_constant_cm3_per_molecule_and_s": {"ωB97M-V": [-11.9, -12.2, -12.3, -12.3], "PW6B95-D3(BJ)": [-12.7, -12.7, -12.7, -12.7], "PBE0-D3(BJ)": [-11.9, -12.1, -12.2, -12.3], "r²SCAN-D4": [-10.1, -10.6, -11.0, -11.3], "CCSD(T)": [-12.6, -12.6, -12.7, -12.7], "range": [2.6, 2.1, 1.7, 1.4]}, "ωB97M-V_log10_chance_per_collision": [-2.7, -2.9, -3.1, -3.2], "ωB97M-V_limited_at_300_°C_by": "a saddle", "ωB97M-V_tunnelling_factor_at_the_highest_saddle": [1.0, 1.0, 1.0, 1.0]}, "doubts": ["Some of these results are doubtful; see the notes after them."], "notes_on_the_results": {"doubts": ["Its highest saddle lies below the free reactants in electronic energy, where transition-state theory overstates the rate. No barrier was sought on the way into the complex before it."]}, "run_times": ["search over shapes, conformers and spins, with the learned potential OrbMol-v2, 4 runs (2 to 5 atoms): 10 to 21 s each on 4 vCPUs (AMD EPYC, Intel Xeon).", "ωB97X-D3(BJ) relaxations and vibrations, and single points in four functionals, in PySCF, 2 runs (5 atoms): 115 to 116 s each on 8 vCPUs (AMD EPYC).", "ωB97X-D3(BJ) relaxations and vibrations, and single points in four functionals, in PySCF, 2 runs (2 atoms): 8 to 10 s each on 4 vCPUs (AMD EPYC).", "search for a reaction's path, with the learned potential OrbMol-v2, 2 runs (7 atoms): 157 to 251 s each on 16 vCPUs (AMD EPYC).", "ωB97X-D3(BJ) saddle search and vibrations, and single points in four functionals, in PySCF (7 atoms): 746 s on 8 vCPUs (AMD EPYC).", "ωB97X-D3(BJ) relaxation of a complex, its vibrations, and single points in four functionals, in PySCF (7 atoms): 266 s on 8 vCPUs (AMD EPYC).", "CCSD(T) in a triple-zeta basis, and MP2 in that and a quadruple-zeta one, in PySCF, 3 runs (5 to 7 atoms): 261 to 872 s each on 8 vCPUs (AMD EPYC).", "CCSD(T) in a triple-zeta basis, and MP2 in that and a quadruple-zeta one, in PySCF, 2 runs (2 atoms): 4 s each on 4 vCPUs (AMD EPYC)."]}